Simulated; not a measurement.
{"formula": "La6Sb4O12Se3", "space_group": "Fd-3m", "property": "band gap", "method": {"name": "HSE06, without phonons or spin–orbit coupling, but for the values that name the coupling", "program": "dft", "known_error": "In our tests on 150 semiconductors to which it gave 1 to 4 eV, HSE06 missed the measured gap by 0.3 eV on average, and was up to about 1 eV too narrow in ionic ones."}, "notes": ["The change that spin–orbit coupling makes to the gap is from HSE06 made self-consistent with it."], "structure": {"origin_choice": 2, "cell": {"a": 15.487}, "sites": [["La", "48f", 0.3247, 0.125, 0.125], ["Sb", "32e", 0.2856, 0.2856, 0.2856], ["O", "96g", 0.0317, 0.0317, 0.8444], ["Se", "8a", 0.125, 0.125, 0.125], ["Se", "16d", 0.5, 0.5, 0.5]], "relaxed_in": "r²SCAN", "starting_structure": "a guess, made by putting other elements into another crystal's structure, and relaxing or resizing it with learned potentials"}, "values": {"band_gap_eV": 1.76, "gap_type": "direct", "valence_top_at": "Γ", "conduction_bottom_at": "Γ", "least_direct_gap_eV": 1.76, "band_gap_with_spin_orbit_eV": 1.73, "least_direct_gap_with_spin_orbit_eV": 1.73}, "ground_state": {"method": "r²SCAN", "program": "dft", "energy_above_hull_meV_per_atom": 0, "band_gap_eV": 1.41, "band_gap_with_spin_orbit_eV": 1.37, "magnetic_order": "none"}, "run_times": {"this_property": ["HSE06 single point with band energies (50 atoms, 2×2×2 k-mesh, bands at 1 k-point): 36 s on 32 vCPUs (AMD EPYC).", "HSE06 single point (50 atoms, 2×2×2 k-mesh): 29 s on 32 vCPUs (AMD EPYC).", "HSE06+SOC single point (50 atoms, 2×2×2 k-mesh): 3.2 min on 32 vCPUs (AMD EPYC).", "Together these used 2.3 vCPU-hours."]}}